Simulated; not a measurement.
{"series": "Wet etching by OH⁻, with 3 further water molecules: Si–CH₃, with OH or F on the centre", "what_changes": "the number of F groups on the centre", "about": "These values are gathered from the members' own records, and the series may have further members that aren't given here. A pair of members is compared in the methods that have both. The methods disagree on it if two put it in opposite orders, each by more than any stated margin, and it's otherwise too close to tell if one is within that margin. Signs are counted likewise. A percentage is null where the mean size is within the margin. Agreement between methods doesn't show that they're right.", "quantities": [{"quantity": "the free-energy barrier at 25 °C, in kJ/mol, as the largest rise from the separate reactants, their complex or an intermediate", "methods_and_checks": ["Each cluster is a free molecule, whose name gives the bond that breaks after a dash, or as atoms 1 and 2 of its SMILES, and one step's rate isn't a film's etch rate. The functionals' values are def2-TZVPD single points by PySCF 2.15.1, in SMD water unless another continuum is named, on B3LYP-D4's structures, which a learned potential proposed, and with B3LYP-D4's vibrations. Any CCSD(T) is Psi4 1.11's DLPNO, with MP2's correction to the basis limit and ωB97M-V's solvation. The separate reactants are the cluster alone, and the etchant with its waters, each at 1 mol/L but for water, which is pure. Every method's barrier is along the path whose top is the lowest found by ωB97M-V, though it may start from a minimum beside that path, and every method's highest free energy is on that same path, which needn't be the lowest by the other methods. These calculations missed their check against measurements. ωB97M-V's barriers are 13 kJ/mol (17%) off on average for molecules in water, and order 49 of 53 clearly different pairs rightly, but its differences are about as far off as the measured ones are large. Against films' etch rates it's 27 kJ/mol (30%) off for Si, Ge and their compounds, and 44 (54%) too low for metals' oxides. It orders only 24 of 35 clear pairs of films rightly, and wrongly makes nitride faster than silica in dilute HF, and Ge slower than Si in H₂O₂.", "Water's own path also runs in such a bath, so a barrier above water's doesn't mean that this etchant slows the step."], "members": [{"member": "Si(OH)₃–CH₃", "note": "Associative.", "ωB97M-V": 123.7, "PBE0-D3(BJ)": 127.6, "r²SCAN-D4": 128.5, "LC-ωPBE-D3(BJ)": 142.1, "CCSD(T)": 124.9, "ωB97M-V in C-PCM": 117.6}, {"member": "Si(OH)₂F–CH₃", "note": "Associative.", "ωB97M-V": 135.3, "PBE0-D3(BJ)": 138.6, "r²SCAN-D4": 133.2, "LC-ωPBE-D3(BJ)": 144.5, "CCSD(T)": 136.9, "ωB97M-V in C-PCM": 132.6}, {"member": "Si(OH)F₂–CH₃", "note": "Associative.", "ωB97M-V": 151.3, "PBE0-D3(BJ)": 143.2, "r²SCAN-D4": 132.5, "LC-ωPBE-D3(BJ)": 157.2, "CCSD(T)": 155.6, "ωB97M-V in C-PCM": 147.6}, {"member": "SiF₃–CH₃", "note": "Associative.", "ωB97M-V": 140.0, "PBE0-D3(BJ)": 135.2, "r²SCAN-D4": 125.2, "LC-ωPBE-D3(BJ)": 138.6, "CCSD(T)": 148.3, "ωB97M-V in C-PCM": 135.6}], "agreement": {"margin": 4.0, "all methods": {"on_each_member's_sign": {"agree": 4, "disagree": 0}, "on_each_pair's_order": {"agree": 1, "disagree": 1, "too_close_to_tell": 4}}, "PBE0-D3(BJ) against ωB97M-V": {"on_each_member's_sign": {"agree": 4, "disagree": 0}, "on_each_pair's_order": {"agree": 5, "disagree": 0, "too_close_to_tell": 1}, "mean_difference": -1.43, "mean_absolute_difference_as_percent_of_the_mean_size": 3.7, "mean_absolute_difference_in_changes_between_members_as_percent_of_their_mean_size": 50.4}, "r²SCAN-D4 against ωB97M-V": {"on_each_member's_sign": {"agree": 4, "disagree": 0}, "on_each_pair's_order": {"agree": 2, "disagree": 1, "too_close_to_tell": 3}, "mean_difference": -7.73, "mean_absolute_difference_as_percent_of_the_mean_size": 7.4, "mean_absolute_difference_in_changes_between_members_as_percent_of_their_mean_size": 95.4}, "LC-ωPBE-D3(BJ) against ωB97M-V": {"on_each_member's_sign": {"agree": 4, "disagree": 0}, "on_each_pair's_order": {"agree": 3, "disagree": 1, "too_close_to_tell": 2}, "mean_difference": 8.02, "mean_absolute_difference_as_percent_of_the_mean_size": 6.3, "mean_absolute_difference_in_changes_between_members_as_percent_of_their_mean_size": 71.7}, "CCSD(T) against ωB97M-V": {"on_each_member's_sign": {"agree": 4, "disagree": 0}, "on_each_pair's_order": {"agree": 6, "disagree": 0}, "mean_difference": 3.85, "mean_absolute_difference_as_percent_of_the_mean_size": 2.8, "mean_absolute_difference_in_changes_between_members_as_percent_of_their_mean_size": 27.4}, "ωB97M-V in C-PCM against ωB97M-V": {"on_each_member's_sign": {"agree": 4, "disagree": 0}, "on_each_pair's_order": {"agree": 5, "disagree": 0, "too_close_to_tell": 1}, "mean_difference": -4.23, "mean_absolute_difference_as_percent_of_the_mean_size": 3.1, "mean_absolute_difference_in_changes_between_members_as_percent_of_their_mean_size": 12.5}}}, {"quantity": "the path's highest free energy above the separate reactants at 25 °C, in kJ/mol", "methods_and_checks": ["Each cluster is a free molecule, whose name gives the bond that breaks after a dash, or as atoms 1 and 2 of its SMILES, and one step's rate isn't a film's etch rate. The functionals' values are def2-TZVPD single points by PySCF 2.15.1, in SMD water unless another continuum is named, on B3LYP-D4's structures, which a learned potential proposed, and with B3LYP-D4's vibrations. Any CCSD(T) is Psi4 1.11's DLPNO, with MP2's correction to the basis limit and ωB97M-V's solvation. The separate reactants are the cluster alone, and the etchant with its waters, each at 1 mol/L but for water, which is pure. Every method's barrier is along the path whose top is the lowest found by ωB97M-V, though it may start from a minimum beside that path, and every method's highest free energy is on that same path, which needn't be the lowest by the other methods. These calculations missed their check against measurements. ωB97M-V's barriers are 13 kJ/mol (17%) off on average for molecules in water, and order 49 of 53 clearly different pairs rightly, but its differences are about as far off as the measured ones are large. Against films' etch rates it's 27 kJ/mol (30%) off for Si, Ge and their compounds, and 44 (54%) too low for metals' oxides. It orders only 24 of 35 clear pairs of films rightly, and wrongly makes nitride faster than silica in dilute HF, and Ge slower than Si in H₂O₂.", "Water's own path also runs in such a bath, so a barrier above water's doesn't mean that this etchant slows the step."], "members": [{"member": "Si(OH)₃–CH₃", "ωB97M-V": 123.7, "PBE0-D3(BJ)": 127.6, "r²SCAN-D4": 122.9, "LC-ωPBE-D3(BJ)": 142.1, "CCSD(T)": 124.9, "ωB97M-V in C-PCM": 113.8}, {"member": "Si(OH)₂F–CH₃", "ωB97M-V": 121.6, "PBE0-D3(BJ)": 123.3, "r²SCAN-D4": 113.6, "LC-ωPBE-D3(BJ)": 136.5, "CCSD(T)": 123.2, "ωB97M-V in C-PCM": 113.8}, {"member": "Si(OH)F₂–CH₃", "ωB97M-V": 122.1, "PBE0-D3(BJ)": 122.1, "r²SCAN-D4": 107.5, "LC-ωPBE-D3(BJ)": 135.0, "CCSD(T)": 127.2, "ωB97M-V in C-PCM": 113.5}, {"member": "SiF₃–CH₃", "ωB97M-V": 93.1, "PBE0-D3(BJ)": 98.5, "r²SCAN-D4": 83.7, "LC-ωPBE-D3(BJ)": 97.7, "CCSD(T)": 105.2, "ωB97M-V in C-PCM": 86.2}], "agreement": {"margin": 4.0, "all methods": {"on_each_member's_sign": {"agree": 4, "disagree": 0}, "on_each_pair's_order": {"agree": 3, "disagree": 0, "too_close_to_tell": 3}}, "PBE0-D3(BJ) against ωB97M-V": {"on_each_member's_sign": {"agree": 4, "disagree": 0}, "on_each_pair's_order": {"agree": 3, "disagree": 0, "too_close_to_tell": 3}, "mean_difference": 2.75, "mean_absolute_difference_as_percent_of_the_mean_size": 2.4, "mean_absolute_difference_in_changes_between_members_as_percent_of_their_mean_size": 19.9}, "r²SCAN-D4 against ωB97M-V": {"on_each_member's_sign": {"agree": 4, "disagree": 0}, "on_each_pair's_order": {"agree": 3, "disagree": 0, "too_close_to_tell": 3}, "mean_difference": -8.2, "mean_absolute_difference_as_percent_of_the_mean_size": 7.1, "mean_absolute_difference_in_changes_between_members_as_percent_of_their_mean_size": 46.4}, "LC-ωPBE-D3(BJ) against ωB97M-V": {"on_each_member's_sign": {"agree": 4, "disagree": 0}, "on_each_pair's_order": {"agree": 3, "disagree": 0, "too_close_to_tell": 3}, "mean_difference": 12.7, "mean_absolute_difference_as_percent_of_the_mean_size": 11.0, "mean_absolute_difference_in_changes_between_members_as_percent_of_their_mean_size": 47.0}, "CCSD(T) against ωB97M-V": {"on_each_member's_sign": {"agree": 4, "disagree": 0}, "on_each_pair's_order": {"agree": 3, "disagree": 0, "too_close_to_tell": 3}, "mean_difference": 5.0, "mean_absolute_difference_as_percent_of_the_mean_size": 4.3, "mean_absolute_difference_in_changes_between_members_as_percent_of_their_mean_size": 39.2}, "ωB97M-V in C-PCM against ωB97M-V": {"on_each_member's_sign": {"agree": 4, "disagree": 0}, "on_each_pair's_order": {"agree": 3, "disagree": 0, "too_close_to_tell": 3}, "mean_difference": -8.3, "mean_absolute_difference_as_percent_of_the_mean_size": 7.2, "mean_absolute_difference_in_changes_between_members_as_percent_of_their_mean_size": 10.6}}}]}